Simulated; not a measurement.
{"formula": "LuInO3", "space_group": "Pnma", "property": "lattice thermal conductivity", "of": {"temperature_K": 300}, "method": {"name": "harmonic phonons by finite displacements in r²SCAN", "program": "Our DFT code for the forces and phonopy 4.13 for the interpolation, with our own scripts for the force constants and sums", "known_error": "In our tests of r²SCAN, 11 of 136 crystals with a measured structure had an imaginary mode, and in 7 crystals whose lowest mode was at 20i to 73i cm⁻¹, VASP's lay within 9 cm⁻¹ of it."}, "notes": ["Wavevectors q are in the reciprocal axes of the conventional cell.", "The remaining notes are on the crystal's structure and ground state.", "The gap in r²SCAN is typically 20 to 30% too narrow, by our tests."], "structure": {"cell": {"a": 5.719, "b": 8.158, "c": 5.402}, "sites": [["Lu", "4c", 0.0637, 0.25, 0.4744], ["In", "4a", 0, 0, 0], ["O", "4c", 0.4237, 0.25, 0.6518], ["O", "8d", 0.1907, 0.5799, 0.687]], "relaxed_in": "r²SCAN", "starting_structure": "a guess, made by putting other elements into a known structure and scaling its cell"}, "values": {"conductivity_W_per_m_K": null}, "ground_state": {"method": "r²SCAN", "program": "our DFT code", "energy_above_hull_meV_per_atom": 77, "magnetic_order": "none"}, "notes_on_the_results": {"notes": ["No conductivity was calculated, since the Boltzmann equation needs every phonon to be real.", "There are imaginary modes at 2 of the 8 wavevectors that were calculated. The lowest calculated mode is 35i cm⁻¹ at q = (1/2, 0, 1/2). It has 66% of its kinetic energy on Lu, 23% on O and 11% on In, and moves the atoms mostly along b. O moves furthest. So the crystal would distort at 0 K, unless zero-point motion prevents it. Heat can make such a structure stable, which harmonic phonons can't show.", "The remaining notes are on the crystal's structure and ground state.", "Another structure of this formula, one built by analogy in space group P6_3cm, lies 44 meV per atom below the crystal."]}, "run_times": {"this_property": ["Our DFT code, r²SCAN single point (20 atoms, 64 k-points): 14 s on 4 vCPUs (AMD EPYC).", "Our DFT code, r²SCAN single point, 80 runs: from 10 s (20 atoms, 64 k-points) to 28 s (40 atoms, 32 k-points) on 16 vCPUs (AMD EPYC), summing to 26 min.", "Our DFT code, r²SCAN DFPT permittivity and Born charges with their ground state (20 atoms, 36 k-points, further k-points of its own for the field's response): 27 s on 16 vCPUs (AMD EPYC).", "phonopy, phonon spectrum and thermal properties from given force constants (20 atoms): 8 s on 4 vCPUs (Intel Xeon).", "phonopy, phonon density of states from given force constants (20 atoms): 2 s on 4 vCPUs (Intel Xeon).", "Together these used 7.0 vCPU-hours."]}}